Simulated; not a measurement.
{"series": "Au at the Σ5 (310)[001] symmetric tilt boundary of fcc metals", "what_changes": "the host", "about": "These values are gathered from the members' own records, and the series may have further members that aren't given here. A pair of members is compared in the methods that have both. The methods disagree on it if two put it in opposite orders, each by more than any stated margin, and it's otherwise too close to tell if one is within that margin. Signs are counted likewise. A percentage is null where the mean size is within the margin. Agreement between methods doesn't show that they're right.", "quantities": [{"quantity": "segregation energy, in eV: the guest's lowest form at the boundary less its lowest in the bulk, so negative where it's bound", "methods_and_checks": [{"for": ["Cu"], "about": "r²SCAN relaxations, from a learned potential's search, with the other methods as single points on those structures, scaled to their own lattices. They're at 0 K, with one guest in a small periodic cell. In our tests on 14 cases in metals, twice the area moved the lowest segregation energy by 0.04 eV on average (6% of the mean size, and at most 0.20 eV), and the change in the work of separation by 0.05 eV on average (5% of the mean size, and at most 0.39 eV). Harder searches on other potentials found a form over 0.05 eV lower, in the bulk or at the boundary, in none of 40 random cases, and on the faces in 1 of 40. This sort missed its lab check, of segregation energies in metals. Differences between guests' enthalpies in one metal were off by 0.43 eV, or 139% of their measured size. The median of three of our higher-energy boundaries stood for a polycrystal. Ours is the lowest site's energy at 0 K, while a measurement is made hot, and averages over many sites."}, {"for": ["Pt"], "about": "In our tests on 14 cases in metals, twice the area moved the lowest segregation energy by 0.04 eV on average (6% of the mean size, and at most 0.20 eV), and the change in the work of separation by 0.05 eV on average (5% of the mean size, and at most 0.39 eV). Harder searches on other potentials found a form over 0.05 eV lower, in the bulk or at the boundary, in none of 40 random cases, and on the faces in 1 of 40. This sort missed its lab check, of segregation energies in metals. Differences between guests' enthalpies in one metal were off by 0.43 eV, or 139% of their measured size. The median of three of our higher-energy boundaries stood for a polycrystal. Ours is the lowest site's energy at 0 K, while a measurement is made hot, and averages over many sites."}], "members": [{"member": "Cu", "r²SCAN": -0.68, "PBEsol": -0.68, "RPBE": -0.52}, {"member": "Pt"}]}, {"quantity": "change in the ideal work of separation, in eV for each guest, when the boundary is parted into two free faces, with the guest in its lowest form on or just under either face", "methods_and_checks": [{"for": ["Cu"], "about": "r²SCAN relaxations, from a learned potential's search, with the other methods as single points on those structures, scaled to their own lattices. They're at 0 K, with one guest in a small periodic cell. In our tests on 14 cases in metals, twice the area moved the lowest segregation energy by 0.04 eV on average (6% of the mean size, and at most 0.20 eV), and the change in the work of separation by 0.05 eV on average (5% of the mean size, and at most 0.39 eV). Harder searches on other potentials found a form over 0.05 eV lower, in the bulk or at the boundary, in none of 40 random cases, and on the faces in 1 of 40. This sort passed its lab check, of the sign of a guest's effect on cohesion in metals. Most of those measurements are loose, and the size of the change is unchecked."}, {"for": ["Pt"], "about": "In our tests on 14 cases in metals, twice the area moved the lowest segregation energy by 0.04 eV on average (6% of the mean size, and at most 0.20 eV), and the change in the work of separation by 0.05 eV on average (5% of the mean size, and at most 0.39 eV). Harder searches on other potentials found a form over 0.05 eV lower, in the bulk or at the boundary, in none of 40 random cases, and on the faces in 1 of 40. This sort passed its lab check, of the sign of a guest's effect on cohesion in metals. Most of those measurements are loose, and the size of the change is unchecked."}], "members": [{"member": "Cu", "r²SCAN": 0.03, "PBEsol": 0.13, "RPBE": -0.06}, {"member": "Pt"}]}]}